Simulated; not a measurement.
{"subject": "The ideal tensile strength of the Σ5 (310)[001] symmetric tilt boundary of Cu (fcc), with O as an interstitial", "series": ["Tensile strength of the Σ5 (310)[001] symmetric tilt boundary of Cu (fcc) with guests, at 4.9 atoms per nm²", "Tensile strength of grain boundaries of Cu (fcc) with O"], "method": "Plane-wave PAW DFT in VASP 6.6.1 (our patched build, which its runs name), at 0 K, without vibrations or spin–orbit coupling. A periodic bicrystal is stretched along its boundaries' normal, with its width held at the bulk's and no shear strain, and its atoms are relaxed at each step. The strength is the highest normal stress on that path. r²SCAN, PBEsol and RPBE each have a path of their own, on their own lattice and with their own random shaking. The cell is too small for a crack or a dislocation to start locally, so this is an ideal strength, far above a real one. The cell has 40 sites, is 3.6 Å across at its narrowest, and has two equivalent boundaries about 12 Å apart. Their starting form was proposed by a search on potentials, relaxed by DFT in our DFT code, and scaled to VASP's lattice. Strains count from that clean cell's height. Each boundary has one O atom for every 0.20 nm², started at the site that was lowest for it in a wider cell, though another may be lower at this coverage. Whether so much would gather there isn't tested. A large guest's path starts compressed, and that of a small one on a site may start stretched. The clean boundary is pulled in the same cell, which may be wider than its smallest repeat, and so weaker. The steps are of 3% strain, until the stress has fallen by a fifth, or for three steps after its highest. A bicrystal goes on past such a fall while it has slid more than it has opened, and for up to six steps after its highest while its stress is rising again. Two more, of 1.5% and 0.75%, then start from the highest point so far, and from any earlier peak that it fell a fifth from. Each step's start is shaken by 0.02 Å, and relaxed without symmetry, by an optimiser of ours, to 0.008 eV/Å, or until its stress is 30% under the highest. So a stress that is marked as not fully relaxed shows only where we stopped, and might have fallen to nothing. No test for saddles follows, and the highest point usually lies slightly past an instability. The datasets are Cu and O, the cutoff is 520 eV, and the Gaussian smearing is 0.15 eV. The bicrystal's mesh is 8×5×1. Stresses are corrected for the basis's own (Pulay) stress, which was found from the bulk's energies, and is +0.1 GPa in r²SCAN. The k-points that are listed for the lattice's runs are counted before the crystal's symmetry reduced them. The paths have no spin.", "known_errors": "In our tests, other shaking and a finer k-mesh changed 15 strengths of six boundaries by a median 2%, but one by over 10% (Cu with Bi), and moved Cu's stresses before the peak by up to 9% of its strength, and Al's by about 5%. Merely rerunning an Ir boundary that rearranges changed its strength by up to 12%. Doubling the cell's narrow side lowered the strength of Mo's Σ5 (310) by 11%, and made the Σ3 (111) of Mo and W give way sooner too, but didn't change that of NiAl's Σ5 (310). A second code, our DFT code, with the unstretched cell's height and shear relaxed, gave seven r²SCAN strengths from 5% lower to 0.5% higher. ", "lab_check": "This sort passed its lab check, of the sign of a guest's effect in metals, but with no margin. By the median of two or three boundaries, r²SCAN had the right sign for 36 of 37 pairs of guest and metal that mechanical tests find embrittled, and for 4 of 6 that they find strengthened. Three of those six changes are within 2% of zero, and it wrongly has Th weaken Ir by about 30%. Two more pairs had too few values. Most of the measurements are loose, and the strengths' sizes are unchecked.", "doubts": ["Some of these results are doubtful; see the notes after them."], "the_clean_boundary": {"strain_percent_and_stress_GPa": {"r²SCAN": [[0.0, 1.0], [3.0, 6.0], [6.0, 10.0], [9.0, 12.6], [12.0, 15.2], [15.0, 17.3], [15.75, 17.6], [16.5, 11.9, "not fully relaxed"], [18.0, 11.4, "not fully relaxed"], [21.0, 11.2, "not fully relaxed"], [24.0, 10.5, "not fully relaxed"]], "PBEsol": [[0.0, 1.0], [3.0, 6.2], [6.0, 10.4], [9.0, 13.7], [12.0, 16.0], [15.0, 18.0], [16.5, 18.5], [17.25, 11.9, "not fully relaxed"], [18.0, 12.3, "not fully relaxed"]], "RPBE": [[0.0, 0.7], [3.0, 4.5], [6.0, 7.6], [9.0, 9.6], [12.0, 11.5], [15.0, 12.8], [15.75, 12.7], [16.5, 8.6, "not fully relaxed"], [18.0, 8.4, "not fully relaxed"]]}, "strength_GPa": {"r²SCAN": 17.6, "PBEsol": 18.5, "RPBE": 12.8}, "r²SCAN_at_the_highest_stress": {"mean_sideways_stress_GPa": 12.4, "shear_stress_on_the_plane_GPa": 0.0}, "r²SCAN_structures": {"most_stretched_bond": {"atoms": "Cu–Cu", "length_A": {"at_0_percent": 2.89, "at_the_highest_stress": 4.07}, "its_nearer_atom_from_a_boundary_A": 0.0}, "roomiest_hole": {"at_0_percent": {"radius_to_the_nearest_nucleus_A": 2.0, "that_atom's_first_distance_from_a_boundary_A": 1}, "at_the_highest_stress": {"radius_to_the_nearest_nucleus_A": 2.2, "that_atom's_first_distance_from_a_boundary_A": 1}, "at_24_percent_not_fully_relaxed": {"radius_to_the_nearest_nucleus_A": 3.0, "that_atom's_first_distance_from_a_boundary_A": 1}}, "largest_sideways_slip_between_neighbours_A": {"at_the_highest_stress": 0.2, "at_24_percent_not_fully_relaxed": 2.2}}}, "the_boundary_with_O": {"strain_percent_and_stress_GPa": {"r²SCAN": [[0.0, -7.2], [3.0, -0.9], [6.0, 4.3], [9.0, 8.4], [12.0, 10.6], [15.0, 9.9], [18.0, 10.6], [21.0, 11.8], [21.75, 12.2], [22.5, 6.6, "not fully relaxed"], [24.0, 7.1, "not fully relaxed"]], "PBEsol": [[0.0, -7.1], [3.0, -0.7], [6.0, 4.7], [9.0, 8.8], [12.0, 11.3], [15.0, 13.3], [15.75, 11.6], [16.5, 11.1], [18.0, 11.3], [21.0, 12.2], [24.0, 8.8, "not fully relaxed"]], "RPBE": [[0.0, -5.5], [3.0, -0.7], [6.0, 3.3], [9.0, 5.8], [12.0, 7.8], [13.5, 8.6], [14.25, 7.3], [15.0, 7.0], [18.0, 7.4], [21.0, 5.1, "not fully relaxed"]]}, "last_stress_before_it_first_gave_way_GPa": {"r²SCAN": 10.6}, "strength_GPa": {"r²SCAN": 12.2, "PBEsol": 13.3, "RPBE": 8.6}, "r²SCAN_at_the_highest_stress": {"mean_sideways_stress_GPa": 9.4, "shear_stress_on_the_plane_GPa": 0.0}, "r²SCAN_structures": {"most_stretched_bond": {"atoms": "Cu–O", "length_A": {"at_0_percent": 2.04, "at_the_highest_stress": 3.6}, "its_nearer_atom_from_a_boundary_A": 0.3}, "roomiest_hole": {"at_0_percent": {"radius_to_the_nearest_nucleus_A": 2.1, "that_atom's_first_distance_from_a_boundary_A": 1}, "at_the_highest_stress": {"radius_to_the_nearest_nucleus_A": 2.7, "that_atom's_first_distance_from_a_boundary_A": 1}, "at_24_percent_not_fully_relaxed": {"radius_to_the_nearest_nucleus_A": 3.0, "that_atom's_first_distance_from_a_boundary_A": 1}}, "largest_sideways_slip_between_neighbours_A": {"at_the_highest_stress": 1.0, "at_24_percent_not_fully_relaxed": 1.5}}}, "result": {"strength_GPa": {"r²SCAN": 12.2, "PBEsol": 13.3, "RPBE": 8.6}, "change_from_the_clean_boundary_percent": {"r²SCAN": -30.8, "PBEsol": -28.0, "RPBE": -32.7}, "agreement": "The methods span 35% of the highest strength. In r²SCAN, PBEsol and RPBE it's weaker than the clean boundary. In r²SCAN a boundary rearranged before its highest stress, so that comparison is less sure."}, "structure": {"about": "The bicrystal at its highest stress, relaxed in r²SCAN, in Cartesian Å. Its boundaries began near 0.5 and 0.0 of its height.", "cell": [[3.582, 0.0, 0.0], [0.0, 5.664, 0.0], [0.0, 0.0, 28.382]], "atoms": ["Cu 2.67 4.75 27.19", "Cu 0.92 0.08 29.40", "Cu 0.93 3.06 1.76", "Cu 2.72 1.23 2.57", "Cu 0.92 5.22 3.35", "Cu 2.72 3.54 3.76", "Cu 0.93 1.89 4.29", "Cu 2.72 0.17 5.06", "Cu 0.93 4.12 5.64", "Cu 2.72 2.45 6.21", "Cu 0.93 0.77 6.82", "Cu 2.72 4.74 7.47", "Cu 0.93 3.05 8.05", "Cu 2.72 1.38 8.65", "Cu 0.92 5.37 9.24", "Cu 2.72 3.64 9.90", "Cu 0.92 1.95 10.53", "Cu 2.72 0.28 11.10", "Cu 0.92 4.28 11.57", "Cu 2.71 2.57 12.29", "Cu 0.92 0.92 13.00", "Cu 2.68 5.59 15.21", "Cu 2.67 2.61 15.96", "Cu 0.88 4.43 16.76", "Cu 2.67 0.45 17.55", "Cu 0.88 2.13 17.96", "Cu 2.67 3.78 18.49", "Cu 0.88 5.50 19.25", "Cu 2.67 1.54 19.84", "Cu 0.88 3.21 20.40", "Cu 2.67 4.89 21.01", "Cu 0.88 0.93 21.67", "Cu 2.67 2.62 22.24", "Cu 0.88 4.29 22.84", "Cu 2.67 0.29 23.44", "Cu 0.88 2.03 24.09", "Cu 2.67 3.72 24.72", "Cu 0.88 5.39 25.29", "Cu 2.67 1.38 25.77", "Cu 0.88 3.09 26.48", "O 2.68 1.52 14.11", "O 0.92 4.14 -0.08"]}, "notes_on_the_results": {"doubts": ["In r²SCAN, the boundary with O gave way in part before its highest stress, so that is a rearranged structure's, and may depend much on the steps and the shaking."]}, "run_times": ["r²SCAN stresses of the perfect crystal, for its lattice, in VASP (1 atoms): 134 s on 16 vCPUs (AMD EPYC).", "PBEsol stresses of the perfect crystal, for its lattice, in VASP (1 atoms): 50 s on 16 vCPUs (AMD EPYC).", "RPBE stresses of the perfect crystal, for its lattice, in VASP (1 atoms): 94 s on 16 vCPUs (AMD EPYC).", "r²SCAN relaxation in VASP, 22 runs (40 to 42 atoms): 781 to 15,007 s each on 32 vCPUs (AMD EPYC, Intel Xeon).", "PBEsol relaxation in VASP, 20 runs (40 to 42 atoms): 456 to 3,014 s each on 32 vCPUs (AMD EPYC, Intel Xeon).", "RPBE relaxation in VASP, 19 runs (40 to 42 atoms): 632 to 5,296 s each on 32 vCPUs (AMD EPYC, Intel Xeon)."]}